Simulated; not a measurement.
{"formula": "La2RhGa10", "space_group": "I4/mmm", "property": "plasma frequency and Fermi velocity", "method": {"name": "r²SCAN", "program": "The DFT code and BoltzTraP2 26.3.1", "known_error": "In our tests on 28 metals, its plasma frequencies missed the measured ones by 13% in the median and were mostly too high, most of all in the magnets Fe and FeSn, at 1.7 and 2.6 times the measured."}, "notes": ["BoltzTraP2 interpolated the bands from 3927 irreducible k-points. The sums over the Fermi surface are at 300 K, without spin–orbit coupling. The plasma frequency is Drude's, unscreened. All electrons are taken to have one mean free path λ, which isn't calculated. Correlations that make electrons heavier are left out."], "structure": {"cell": {"a": 4.357, "c": 26.539}, "sites": [["La", "4e", 0, 0, 0.1432], ["Rh", "2a", 0, 0, 0], ["Ga", "4d", 0, 0.5, 0.25], ["Ga", "4e", 0, 0, 0.3028], ["Ga", "4e", 0, 0, 0.3948], ["Ga", "8g", 0, 0.5, 0.0495]], "relaxed_in": "r²SCAN", "starting_structure": "a guess, made by putting other elements into another crystal's structure, and relaxing or resizing it with learned potentials"}, "values": {"plasma_frequency_eV": 3.5, "rms_fermi_velocity_1e5_m_per_s": 5.53, "resistivity_times_mean_free_path_1e-16_ohm_m2": 24.7, "lowest_plasma_frequency_eV": 2.54, "highest_plasma_frequency_eV": 3.89, "resistivity_times_mean_free_path_along_best_axis_1e-16_ohm_m2": 20.4, "resistivity_times_mean_free_path_along_worst_axis_1e-16_ohm_m2": 43.1}, "ground_state": {"method": "r²SCAN", "program": "dft", "energy_above_hull_meV_per_atom": 0, "magnetic_order": "none"}, "notes_on_the_results": {"notes": ["The plasma frequency is 3.89 eV in the ab plane and 2.54 along c, with a root mean square of 3.50. On their own k-mesh, these sums have 0.30 states per eV and atom at the Fermi level.", "The resistivity times λ is 20.4 × 10⁻¹⁶ Ω m² in the ab plane and 43.1 along c, with a harmonic mean of 24.7."]}, "run_times": {"this_property": ["r²SCAN single point with band energies, 12 runs (13 atoms, 243 k-points): from 11 s (bands at 40 k-points) to 80 s (bands at 1,964 k-points) on 16 vCPUs (AMD EPYC), summing to 7.3 min.", "BoltzTraP2, band interpolation and Boltzmann transport, 5 runs (13 atoms, 6 bands): from 6 s (40 irreducible k-points) to 19 s (1,380 irreducible k-points) on 4 vCPUs (AMD EPYC), summing to 45 s.", "BoltzTraP2, band interpolation and Boltzmann transport (13 atoms, 6 bands, 3,927 irreducible k-points): 1.8 min on 32 vCPUs (AMD EPYC).", "Together these used 2.9 vCPU-hours."]}}